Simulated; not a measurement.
{"what": "One Ar atom of 50 eV hits bare MgO(100), along the normal, as an ion from a plasma would", "aimed_at": "a point 0.1 Å from the highest atom, which is O", "series": "Other records change one of the energy, the projectile, the angle, the aim and the surface.", "method": "Born–Oppenheimer dynamics on r²SCAN forces from plane-wave PAW DFT in VASP, at a cutoff of 400 eV, with the PAW files Mg_pv, O_GW_new and Ar_GW, the Γ point, Gaussian smearing of 0.08 eV and no dipole correction. Our script moved the atoms by velocity Verlet, with a varying time step. The slab was relaxed in r²SCAN, to forces of 0.03 eV/Å, and starts at rest, with no thermal or zero-point motion. The Ar arrives as a neutral atom with 50 eV far from the surface, and stands for an ion that has been neutralised on its way in. The atoms at the slab's back are on weak springs, with friction and a mass of at least 16 daltons, so that they take up the shock as a deep solid would. Atoms over 4.7 Å to the side of the first contact have a weaker friction, which takes up what would have spread sideways, unless the projectile has touched them or they're off their sites. Spin-polarised states are tried as atoms come loose. They're also tried every 70 steps while a bond is broken. From 267 fs on, up to 32 more trials come every four steps while a recoil of B, C, N, O, S, Se, Mo or W that has been torn from its bonds has no moment, or has come back with a high spin (when a lower one is tried), and up to 20 of them every ten steps while a bond is broken and there's no spin. A torn recoil counts as loose. If a trial's state is lower, and the atom or group that gains the moment is loose, that gets the difference back as motion, having been pulled back by too high a state. Otherwise the difference is lost. Whatever comes clear of the slab is taken out of the cell, and its energy is corrected for the rest of its way by calculating it and the slab apart. The run ends 60 fs after the last atom had 1 eV or was on its way out, or at a limit of time or steps. It goes on for up to 510 fs after the hardest collision while a halogen, or a projectile heavier than He, is driven in and most of the energy is potential, since it may then rebound. If a bond has changed, an atom other than H is over 2 Å from its place, or the slab has gained or lost an atom, it's then relaxed with its back held, which is a sudden quench.", "surface": "The slab was cut from the bulk crystal, with 3 planes, of which the lowest is held. Its back is bare and relaxed. For this impact it was thickened by 6.2 Å of its crystal. The cell is Mg₉₆O₉₆, over 141 Å², and 10.5 Å thick. Here only 32 atoms count as its back, and the rest are free.", "known_errors": "This is one trajectory, and no yield or mean. The first collision changes smoothly with the aim and the energy, but what leaves and what damage stays can change wholly with a shift of a few tenths of an Å, as a real surface's vibrations would bring. The surface is undamaged, where one under a plasma is soon disordered. The electrons stay in their ground state, so an ion's neutralisation energy and any heating of the electrons are left out. Along the part of its path that lies no more than 1 Å outside the slab, Lindhard and Scharff's formula puts the projectile's loss to them at 0.9 eV (2% of its energy), which is only a rough guide for so slow an atom, and ignores the slab's gap, which should lessen it. The usual cells' sizes and frictions were tested with the learned potential NEP89 and a ZBL repulsion, on 780 impacts of Ar at 25 to 75 eV on 13 surfaces, against cells of about 800 to 1,500 atoms, which for the amorphous ones were wider but no deeper. The projectile's fate was the same in 97%, and the energy that it kept differed by a mean 0.4% of the impact's. Where either cell lost an atom off its top, both lost as many in about 70%. The counts of broken bonds differed by 28% of their mean. This sort of impact hasn't been checked against measurements.", "depths": "Depths count down from the host's top, which is the highest atom of its own elements in the slab at rest, outside any loose molecule, and are negative above that. Bonds are judged by distance.", "first_atoms_near_the_line_of_flight_in_r²SCAN": [{"atom": "O", "depth_Å": 0.0, "off_the_line_by_Å": 0.09, "bonded_to": "5 Mg", "its_shortest_bond_Å": 2.08, "Bader_charge_e": -1.73}, {"atom": "Mg", "depth_Å": 2.1, "off_the_line_by_Å": 0.1, "bonded_to": "6 O", "its_shortest_bond_Å": 2.09, "Bader_charge_e": 1.73}, {"atom": "O", "depth_Å": 4.19, "off_the_line_by_Å": 0.09, "bonded_to": "6 Mg", "its_shortest_bond_Å": 2.09, "Bader_charge_e": -1.73}, {"atom": "Mg", "depth_Å": 6.29, "off_the_line_by_Å": 0.1, "bonded_to": "6 O", "its_shortest_bond_Å": 2.09, "Bader_charge_e": 1.73}], "outcome_in_r²SCAN": "The Ar is reflected, and keeps 4.76 eV (9.5% of its energy). Nothing else leaves within 380 fs. No bond is left broken or new.", "the_trajectory_in_r²SCAN": {"fs": 380, "steps": 181, "the_projectile's_greatest_depth_Å": 0.25, "its_closest_approaches_Å": {"Mg": 1.96, "O": 1.36}, "falls_to_a_lower_electronic_state": ["0.17 eV at 92 fs"], "what_came_clear": [{"what": "Ar", "through": "the top", "clear_after_fs": 208, "kinetic_energy_far_away_eV": 4.76, "degrees_from_the_normal": 24, "turned_by_degrees": 156, "cost_of_the_rest_of_its_way_when_taken_out_eV": 0.02}], "greatest_kinetic_energy_of_one_of_the_slab's_atoms_eV": {"Mg": {"in_the_trajectory": 19.32, "from_a_head-on_collision_of_two_free_atoms": 47.04}, "O": {"in_the_trajectory": 14.24, "from_a_head-on_collision_of_two_free_atoms": 40.84}}, "where_the_energy_is_at_the_end_eV": {"the_motion_of_all_that_left": 4.76, "the_motion_of_all_that_stayed": 11.45, "potential_energy": 12.36, "taken_up_by_friction": 21.77, "lost_in_changes_of_electronic_state": -0.02, "lost_by_the_total's_error": -0.33}, "some_steps": {"columns": ["fs", "the projectile's depth, Å", "its kinetic energy, eV", "its nearest atom, Å", "the slab's kinetic energy, eV", "the potential energy, eV"], "rows": [[0.8, -3.52, 50.03, "O 3.52", 0.0, -0.03], [5.0, -2.87, 49.92, "O 2.87", 0.0, 0.09], [9.2, -2.22, 48.73, "O 2.23", 0.02, 1.26], [13.5, -1.58, 41.22, "O 1.65", 0.8, 8.0], [18.6, -0.94, 22.73, "O 1.36", 9.52, 17.8], [27.3, -0.28, 6.01, "O 1.49", 21.49, 22.41], [50.7, 0.18, 0.55, "Mg 2.18", 19.57, 29.94], [110.6, -0.66, 3.11, "Mg 2.46", 14.16, 26.54], [141.2, -1.85, 4.44, "Mg 2.85", 13.22, 23.42], [168.6, -3.04, 4.8, "Mg 3.49", 13.03, 21.41], [196.1, -4.25, 4.79, "Mg 4.12", 19.32, 13.44], [237.7, null, null, null, 12.63, 18.04], [362.2, null, null, null, 12.11, 12.42]]}}, "the_hardest_collision": {"about": "The step with the greatest force on the projectile, before anything had left. Its potential energy counts from the slab at rest and the projectile far away, and is a single point in each method on r²SCAN's structures.", "fs": 18.6, "depth_Å": -0.94, "nearest_atom": "O", "distance_Å": 1.36, "r²SCAN_force_eV_per_Å": 33.9, "the_projectile's_kinetic_energy_eV": 22.73, "potential_energy_eV": {"r²SCAN": 17.8, "r²SCAN+rVV10": 17.6, "PBEsol": 16.79, "RPBE": 18.19}, "the_methods'_spread": "1.40 eV, which is 3% of the impact's energy"}, "tests": [{"test": "The whole impact again in PBEsol, on the slab relaxed in that at the same lattice", "outcome": "The Ar is reflected, and keeps 5.82 eV (11.6% of its energy). Nothing else leaves within 266 fs. Once relaxed, atoms of the slab that have moved by over 1 Å: 3 O (the deepest began 2.2 Å beneath the host's top), of which 3 took a like atom's place. The furthest move is 3.02 Å. Bonds between its remaining atoms that are broken: 10 Mg–O. New ones: 10 Mg–O (2.09 to 2.14 Å). That is only a rearrangement, within 0.2 eV of the untouched slab's energy.", "the_projectile's_greatest_depth_Å": 0.63, "the_fastest_recoil_eV": 20.05}, {"test": "The whole impact again in RPBE, on the slab relaxed in that at the same lattice", "outcome": "The Ar is reflected, and keeps 7.20 eV (14.4% of its energy). Nothing else leaves within 264 fs. No bond is left broken or new.", "the_projectile's_greatest_depth_Å": 0.53, "the_fastest_recoil_eV": 20.8}], "starting_structure": {"about": "36 atoms at and beneath the first contact, relaxed in r²SCAN. All places are in Cartesian Å, with x and y from the aim, and z from the host's top. The line of flight crosses x = y = 0 at z = 0.00.", "cell": [[11.866, 0.0, 0.0], [0.0, 11.866, 0.0], [0.0, 0.0, 24.5]], "r²SCAN_gap_on_these_k-points_eV": 4.3, "atoms": ["O -0.08 -0.03 0.00", "O 2.88 -0.03 0.00", "O -0.08 2.94 0.00", "O -0.08 -2.99 0.00", "O -3.05 -0.03 0.00", "O 2.88 2.94 0.00", "O 2.88 -2.99 0.00", "O -3.05 2.94 0.00", "O -3.05 -2.99 0.00", "Mg 1.39 1.45 -0.04", "Mg 1.39 -1.52 -0.04", "Mg -1.58 1.45 -0.04", "Mg -1.58 -1.52 -0.04", "Mg 4.36 1.45 -0.04", "Mg 4.36 -1.52 -0.04", "Mg 1.39 4.42 -0.04", "Mg -1.58 4.42 -0.04", "Mg 1.39 -4.48 -0.04", "Mg -0.09 -0.03 -2.10", "Mg 2.88 -0.03 -2.10", "Mg -0.09 2.93 -2.10", "Mg -0.09 -3.00 -2.10", "Mg -3.06 -0.03 -2.10", "Mg 2.88 2.93 -2.10", "Mg 2.88 -3.00 -2.10", "Mg -3.06 2.93 -2.10", "Mg -3.06 -3.00 -2.10", "O 1.40 1.45 -2.11", "O 1.40 -1.51 -2.11", "O -1.57 1.45 -2.11", "O -1.57 -1.51 -2.11", "O -0.08 -0.03 -4.19", "Mg 1.39 1.45 -4.20", "Mg 1.39 -1.51 -4.20", "Mg -1.58 1.45 -4.20", "Mg -1.58 -1.51 -4.20"]}, "run_times": ["r²SCAN relaxation in VASP (192 atoms): 1,976 s on 32 vCPUs (AMD EPYC).", "single points of a free atom or molecule in VASP, in several spin states (r²SCAN) (1 atoms): 32 s on 16 vCPUs (AMD EPYC).", "a leg of a r²SCAN trajectory in VASP, 7 runs (193 atoms): 2,823 to 9,523 s each on 32 vCPUs (AMD EPYC, Intel Xeon).", "single points in VASP (r²SCAN, r²SCAN+rVV10, PBEsol, RPBE), 2 runs (192 to 193 atoms): 597 to 692 s each on 32 vCPUs (AMD EPYC, Intel Xeon).", "single points of a free atom or molecule in VASP, in several spin states (r²SCAN, r²SCAN+rVV10, PBEsol, RPBE) (1 atoms): 54 s on 16 vCPUs (AMD EPYC).", "r²SCAN single point in VASP, with Bader's charges by critic2 (192 atoms): 339 s on 32 vCPUs (AMD EPYC).", "PBEsol relaxation in VASP (192 atoms): 1,443 s on 32 vCPUs (AMD EPYC).", "single points of a free atom or molecule in VASP, in several spin states (PBEsol) (1 atoms): 13 s on 16 vCPUs (AMD EPYC).", "a leg of a PBEsol trajectory in VASP, 3 runs (193 atoms): 5,749 to 7,468 s each on 32 vCPUs (AMD EPYC, Intel Xeon).", "PBEsol relaxation in VASP, after an impact (192 atoms): 3,739 s on 32 vCPUs (AMD EPYC).", "RPBE relaxation in VASP (192 atoms): 1,293 s on 32 vCPUs (AMD EPYC).", "single points of a free atom or molecule in VASP, in several spin states (RPBE) (1 atoms): 24 s on 16 vCPUs (AMD EPYC).", "a leg of a RPBE trajectory in VASP, 3 runs (193 atoms): 179 to 7,296 s each on 32 vCPUs (AMD EPYC, Intel Xeon).", "RPBE relaxation in VASP, after an impact (192 atoms): 857 s on 32 vCPUs (AMD EPYC)."]}